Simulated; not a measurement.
{"material": "Pbca ZnAs(010) on P4₂/mnm NiF₂(100)", "family": "junctions of semiconductors and insulators", "design": {"substrate": "NiF2", "film": "ZnAs", "fit": 1}, "method": "One abrupt interface between two stoichiometric slabs in vacuum, at 0 K, with the film strained to the substrate. Indices are on the axes of each space group's standard setting. Each crystal was relaxed beforehand in r²SCAN+rVV10 in VASP. The learned potential PET-MAD ranked its faces and endings, and with D3 chose the arrangement, and but for magnetic metals and some other magnets set the film's thinning and inner displacements and each slab's far face, which DFT holds as they are. r²SCAN+rVV10 in our DFT code (PAW, 480 eV, dipole correction) relaxed up to 6 Å on each side of the interface, and the same atoms of each slab alone, for up to three pairs of endings. The values are those of the pair with the highest work of separation less the cost of its two cuts, which is the potential's less what the bare slabs gain in DFT. Band edges are those of the unstrained bulk crystals in HSE06, plus any spin–orbit shift, lined up by the atoms' potentials in each slab's middle, and followed to the interface along any field there. The spin–orbit shifts of ZnAs are from r²SCAN in VASP.", "check_against_measurements": {"summary": "The valence offsets were compared with published measurements on 103 pairs, whatever face was measured, and the conduction offsets on 40, many of them derived from measured gaps. They were 0.91 and 0.93 eV off (root mean square). Half of the valence offsets were within 0.38 eV, but 19 missed by over 1 eV, and the worst by 3.9 eV. Sorted afterwards, those with a face that is said to be made neutral by a partly filled plane, or with a warning of a field, did no better than predicting no change, and those with a gap of over 6 eV were about 1.2 eV off. The work and the dipole are unchecked. About a fifth of the library was added after this comparison: most of its magnets, ordered alloys and semimetals, every crystal of over 24 atoms, and those with Pr, Nd or a noble gas.", "properties": {"valence offset": {"bar": "missed, with a mean error in a change of 0.92 eV, against a bar of 0.35 and 1.76 for predicting no change", "least_change_taken_as_resolved": "0.95 eV"}, "conduction offset": {"bar": "missed, with a mean error in a change of 0.70 eV, against a bar of 0.35 and 1.42 for predicting no change", "least_change_taken_as_resolved": "0.95 eV"}}}, "warnings": ["HSE06 can miss a magnet's gap by over 1 eV. It makes those of iron(III)'s and chromium(III)'s oxides too wide, and those of manganese(II)'s compounds too narrow.", "Nothing tests how far the two crystals would react in time, or whether this interface could be grown. Other faces, endings or oxygen contents can give very different values."], "caution": "Some of these results are doubtful; see the notes after them.", "substrate": {"formula": "NiF2", "space_group": "P4_2/mnm", "lattice_lengths_A": [4.618, 4.618, 3.058], "face": "(100)", "cells_in_the_ending": 1, "outer_planes_before_relaxing": "F, Ni at 0.9 Å, F at 1.8 Å, F at 2.3 Å", "on_the_relaxed_bare_face": "each element's outermost atom lies at a depth of 0.0 Å for F and 0.9 Å for Ni", "space_group_note": "The group is that without the spins. The cell was relaxed in a magnetic order of lower symmetry.", "hse06_gap_eV": 5.99, "r2scan_rvv10_gap_without_spin_orbit_coupling_eV": 3.04, "spin_orbit_coupling_included": false, "bare_ionisation_energy_eV": 9.45, "bare_electron_affinity_eV": 3.46}, "film": {"formula": "ZnAs", "space_group": "Pbca", "lattice_lengths_A": [5.661, 7.215, 7.531], "face": "(010)", "cells_in_the_ending": 1, "outer_planes_before_relaxing": "Zn₂, As₂ at 0.3 Å, As₂ at 1.4 Å, Zn₂ at 1.7 Å", "on_the_relaxed_bare_face": "each element's outermost atom lies at a depth of 0.0 Å for As and 0.7 Å for Zn", "note": "The lattice lengths are the unstrained crystal's, and the bare levels the strained film's.", "hse06_gap_eV": 0.91, "r2scan_rvv10_gap_without_spin_orbit_coupling_eV": 0.78, "spin_orbit_coupling_included": true, "bare_ionisation_energy_eV": 4.84, "bare_electron_affinity_eV": 3.93}, "fit": "1 cell of ZnAs(010) on 3 of NiF₂(100), with [100] along [01-1], in 42.4 Å² and 128 atoms; the film is strained by +3.4% and −3.9% in the plane and +0.4% along its normal", "values": {"valence_offset_eV": 3.31, "conduction_offset_eV": -1.77, "work_of_separation_J_per_m2": 0.99, "shortest_distance_across_A": 2.01, "interface_dipole_eV": -1.3, "alignment": "straddling (type I), with the lower conduction edge in ZnAs and the higher valence edge in ZnAs"}, "standard_errors": {}, "definitions": {"valence_offset_eV": "The film's valence edge less the substrate's.", "conduction_offset_eV": "The film's conduction edge less the substrate's.", "work_of_separation_J_per_m2": "The energy to part the interface into two relaxed slabs, with the film still strained.", "shortest_distance_across_A": "The shortest distance between an atom of the substrate and one of the film.", "interface_dipole_eV": "How far joining raises the film's levels against the substrate's, from where a common vacuum level puts them."}, "search": ["the learned potential PET-MAD, with D3's dispersion, relaxed 32 placings, and has a work of separation of 0.58 J/m² for this one", "NiF₂ ends, before relaxing and in one cell of its face, in F, Ni at 0.9 Å, F at 1.8 Å, F at 2.3 Å", "ZnAs ends, before relaxing and in one cell of its face, in Zn₂, As₂ at 0.3 Å, As₂ at 1.4 Å, Zn₂ at 1.7 Å", "the potential has no spin, and was given Mg in place of Ni"], "other_endings": [], "bonding": "shortest distance across 2.01 Å (Zn–F, the film's atom first); contacts within 1.17 times their covalent radii and 0.7 Å of both atoms' shortest: Zn–F 2.4 per nm² at 2.01 Å, As–Ni 4.7 per nm² at 2.51–2.71 Å", "magnetism": ["bulk NiF₂ is antiferromagnetic, with 1.7 µB on Ni, which came lowest from 7 collinear starts in VASP's r²SCAN before it was relaxed, by 14 meV for each magnetic atom; longer and non-collinear orders weren't tried, and the real crystal's may differ", "in our DFT code's spheres, which differ from VASP's, its magnetic atoms nearest the interface have 1.6 µB on Ni, against 1.7 µB on Ni at the bare face; inside the slab they have 1.7 µB on Ni", "NiF₂'s cells are counted as magnetic ones, and its slab's moments needn't cancel", "with spins started as in the bulk, the joined cell has 0.0 µB, and its parts 0.0"], "moments_of_the_structures_atoms_bohr_magnetons": [-0.09, -1.67, -0.02, 0.02, 1.69, 0.04, -0.04, -1.7, -0.04, 0.04, 1.7, 0.04, -0.04, -1.7, -0.04, 0.03, 1.7, 0.03, -0.04, -1.7, -0.04, 0.03, 1.63, 0.07, -0.09, -1.67, -0.02, 0.02, 1.69, 0.04, -0.04, -1.7, -0.04, 0.04, 1.7, 0.04, -0.04, -1.7, -0.03, 0.03, 1.7, 0.04, -0.03, -1.7, -0.02, 0.03, 1.62, 0.09, -0.09, -1.67, -0.02, 0.02, 1.69, 0.04, -0.04, -1.7, -0.04, 0.04, 1.7, 0.04, -0.04, -1.7, -0.03, 0.03, 1.7, 0.03, -0.04, -1.7, -0.04, 0.04, 1.65, 0.06, 0.0, 0.0, 0.0, 0.0, 0.0, 0.0, 0.0, 0.0, 0.0, 0.0, 0.0, 0.0, 0.0, 0.0, 0.0, 0.0, 0.0, 0.0, 0.0, 0.0, 0.0, 0.0, 0.0, 0.0, 0.0, 0.0, 0.0, 0.0, 0.0, 0.0, 0.0, 0.0, 0.0, 0.0, 0.0, 0.0, 0.0, 0.0, 0.0, 0.0, 0.0, 0.0, 0.0, 0.01, 0.01, 0.01, 0.0, 0.01, 0.01, 0.01, 0.0, 0.01, 0.03, 0.04, 0.0, 0.0], "structure": {"cell_A": [[3.058, 4.618, 0.0], [-6.116, 4.618, 0.0], [0.0, 0.0, 56.0]], "symbols": "F Ni F F Ni F F Ni F F Ni F F Ni F F Ni F F Ni F F Ni F F Ni F F Ni F F Ni F F Ni F F Ni F F Ni F F Ni F F Ni F F Ni F F Ni F F Ni F F Ni F F Ni F F Ni F F Ni F F Ni F Zn Zn As As As As Zn Zn Zn Zn As As As As Zn Zn Zn Zn As As As As Zn Zn Zn Zn As As As As Zn Zn Zn Zn As As As As Zn Zn Zn Zn As As As As Zn Zn Zn Zn As As As As Zn Zn", "substrate_atoms": 72, "positions_from_the_learned_potential_A": [[-3.06, 6.28, 6.55], [-1.53, 6.87, 7.52], [-3.06, 7.94, 8.37], [-1.53, 5.56, 8.96], [-0.0, 0.0, 9.84], [-4.59, 3.7, 10.73], [-3.06, 6.01, 11.24], [-1.53, 6.93, 12.13], [-3.06, 7.84, 13.04], [-1.53, 5.53, 13.53], [-3.06, 9.24, 14.44], [-4.59, 3.71, 15.35], [-3.06, 6.02, 15.84], [-1.53, 6.93, 16.75], [-3.06, 7.84, 17.66], [-1.53, 5.53, 18.15], [-3.06, 9.24, 19.06], [-4.58, 3.71, 19.96], [-3.05, 5.99, 20.51], [-1.52, 6.98, 21.36], [-3.06, 7.88, 22.24], [-1.51, 5.67, 22.85], [-3.07, 4.67, 23.65], [-4.47, 3.67, 24.55], [-0.0, 1.66, 6.55], [-4.59, 6.87, 7.52], [-0.0, 3.32, 8.37], [-4.59, 5.56, 8.96], [-0.0, 4.62, 9.84], [1.53, 3.7, 10.73], [0.0, 1.39, 11.24], [-4.59, 6.93, 12.13], [-0.0, 3.22, 13.04], [-4.59, 5.53, 13.53], [-0.0, 4.62, 14.44], [1.53, 3.71, 15.35], [-0.0, 1.4, 15.84], [-4.59, 6.93, 16.75], [-0.0, 3.22, 17.66], [-4.59, 5.53, 18.15], [0.0, 4.62, 19.06], [1.54, 3.7, 19.96], [0.0, 1.36, 20.47], [-4.58, 6.92, 21.35], [-0.03, 3.26, 22.13], [-4.63, 5.6, 22.86], [-3.07, 9.15, 23.75], [1.42, 3.67, 24.4], [-0.0, 6.28, 6.55], [-1.53, 2.25, 7.52], [-3.06, 3.32, 8.37], [1.53, 5.56, 8.96], [-3.06, 4.62, 9.84], [-1.53, 3.7, 10.73], [0.0, 6.01, 11.24], [-1.53, 2.31, 12.13], [-3.06, 3.22, 13.04], [1.53, 5.53, 13.53], [-3.06, 4.62, 14.44], [-1.53, 3.71, 15.35], [0.0, 6.02, 15.84], [-1.53, 2.31, 16.75], [-3.06, 3.22, 17.66], [1.53, 5.53, 18.15], [-3.06, 4.62, 19.06], [-1.54, 3.69, 19.93], [-0.02, 5.98, 20.5], [-1.54, 2.3, 21.31], [-3.02, 3.3, 22.23], [1.54, 5.65, 22.84], [0.03, 4.57, 23.49], [-1.47, 3.92, 24.59], [-5.27, 4.05, 48.74], [0.92, 2.96, 48.76], [-2.98, 4.39, 49.45], [0.38, 5.27, 49.41], [-3.19, 6.42, 48.06], [-0.69, 1.14, 48.08], [-0.58, 6.95, 47.81], [-1.2, 3.94, 47.8], [-4.08, 5.88, 45.83], [2.18, 4.72, 45.85], [-3.59, 3.31, 45.52], [-0.28, 4.24, 45.55], [-2.71, 7.6, 44.5], [0.09, 2.09, 44.46], [-2.21, 5.05, 44.21], [0.7, 6.23, 44.18], [-2.36, 8.54, 42.24], [0.84, 2.74, 42.22], [-2.97, 4.41, 41.96], [0.35, 5.29, 41.92], [-3.35, 6.53, 40.85], [-0.56, 1.02, 40.88], [-0.9, 7.02, 40.56], [-1.05, 3.57, 40.58], [-4.11, 5.88, 38.6], [2.16, 4.7, 38.62], [-3.61, 3.33, 38.3], [-0.29, 4.22, 38.34], [-2.71, 7.6, 37.26], [0.09, 2.09, 37.22], [-2.21, 5.05, 36.97], [0.7, 6.23, 36.94], [-2.36, 8.54, 35.0], [0.84, 2.74, 34.97], [-2.97, 4.41, 34.72], [0.35, 5.29, 34.68], [-3.35, 6.53, 33.6], [-0.56, 1.02, 33.63], [-0.9, 7.02, 33.32], [-1.05, 3.57, 33.34], [-4.11, 5.88, 31.35], [2.16, 4.7, 31.37], [-3.61, 3.33, 31.05], [-0.29, 4.22, 31.09], [-2.73, 7.61, 30.06], [0.08, 2.09, 29.98], [-2.22, 5.07, 29.78], [0.68, 6.21, 29.64], [-2.6, 8.59, 27.81], [0.96, 2.59, 27.75], [-3.07, 4.47, 27.59], [0.45, 5.27, 27.34], [-3.35, 6.43, 26.22], [-0.44, 1.08, 26.28], [-1.04, 7.04, 26.52], [-1.12, 3.45, 26.56]], "relaxed_positions_A": [[-3.06, 6.28, 6.55], [-1.53, 6.87, 7.52], [-3.06, 7.94, 8.37], [-1.53, 5.56, 8.96], [-0.0, 0.0, 9.84], [-4.59, 3.7, 10.73], [-3.06, 6.01, 11.24], [-1.53, 6.93, 12.13], [-3.06, 7.84, 13.04], [-1.53, 5.53, 13.53], [-3.06, 9.24, 14.44], [-4.59, 3.71, 15.35], [-3.06, 6.02, 15.84], [-1.53, 6.93, 16.75], [-3.06, 7.84, 17.66], [-1.53, 5.53, 18.15], [-3.06, 9.24, 19.06], [-4.59, 3.69, 19.95], [-3.05, 5.99, 20.54], [-1.54, 7.01, 21.43], [-3.09, 7.94, 22.26], [-1.52, 5.73, 22.95], [-3.11, 4.78, 23.78], [-4.47, 3.58, 24.54], [-0.0, 1.66, 6.55], [-4.59, 6.87, 7.52], [-0.0, 3.32, 8.37], [-4.59, 5.56, 8.96], [-0.0, 4.62, 9.84], [1.53, 3.7, 10.73], [0.0, 1.39, 11.24], [-4.59, 6.93, 12.13], [0.0, 3.22, 13.04], [-4.59, 5.53, 13.53], [0.0, 4.62, 14.44], [1.53, 3.71, 15.35], [0.0, 1.4, 15.84], [-4.59, 6.93, 16.75], [0.0, 3.22, 17.66], [-4.59, 5.53, 18.15], [0.0, 4.62, 19.06], [1.53, 3.67, 19.94], [-0.02, 1.37, 20.51], [-4.6, 6.93, 21.41], [-0.03, 3.34, 22.15], [-4.68, 5.63, 22.94], [-3.13, 9.21, 23.86], [1.37, 3.57, 24.41], [-0.0, 6.28, 6.55], [-1.53, 2.25, 7.52], [-3.06, 3.32, 8.37], [1.53, 5.56, 8.96], [-3.06, 4.62, 9.84], [-1.53, 3.7, 10.73], [0.0, 6.01, 11.24], [-1.53, 2.31, 12.13], [-3.06, 3.22, 13.04], [1.53, 5.53, 13.53], [-3.06, 4.62, 14.44], [-1.53, 3.71, 15.35], [0.0, 6.02, 15.84], [-1.53, 2.31, 16.75], [-3.06, 3.22, 17.66], [1.53, 5.53, 18.15], [-3.06, 4.62, 19.06], [-1.54, 3.67, 19.93], [-0.03, 5.99, 20.53], [-1.56, 2.34, 21.38], [-3.04, 3.38, 22.25], [1.51, 5.67, 22.91], [-0.01, 4.62, 23.59], [-1.53, 3.74, 24.5], [-5.23, 3.95, 48.59], [0.96, 2.86, 48.61], [-2.94, 4.29, 49.3], [0.42, 5.17, 49.26], [-3.15, 6.32, 47.91], [-0.65, 1.04, 47.93], [-0.54, 6.85, 47.66], [-1.16, 3.84, 47.65], [-4.04, 5.78, 45.68], [2.22, 4.62, 45.7], [-3.55, 3.21, 45.37], [-0.24, 4.14, 45.4], [-2.67, 7.5, 44.36], [0.13, 1.99, 44.32], [-2.17, 4.95, 44.07], [0.73, 6.13, 44.03], [-2.32, 8.44, 42.09], [0.88, 2.64, 42.07], [-2.93, 4.3, 41.82], [0.39, 5.19, 41.77], [-3.31, 6.43, 40.7], [-0.52, 0.92, 40.73], [-0.86, 6.92, 40.41], [-1.01, 3.47, 40.44], [-4.07, 5.78, 38.45], [2.2, 4.6, 38.47], [-3.57, 3.23, 38.15], [-0.25, 4.12, 38.19], [-2.67, 7.5, 37.11], [0.13, 1.99, 37.07], [-2.17, 4.95, 36.82], [0.73, 6.13, 36.79], [-2.32, 8.44, 34.85], [0.88, 2.64, 34.82], [-2.93, 4.3, 34.57], [0.39, 5.19, 34.53], [-3.31, 6.43, 33.45], [-0.52, 0.92, 33.49], [-0.86, 6.92, 33.17], [-1.01, 3.47, 33.19], [-4.07, 5.78, 31.2], [2.2, 4.6, 31.22], [-3.57, 3.23, 30.9], [-0.25, 4.12, 30.94], [-2.69, 7.51, 29.9], [0.12, 2.0, 29.82], [-2.17, 4.98, 29.64], [0.72, 6.12, 29.47], [-2.5, 8.45, 27.64], [1.06, 2.52, 27.56], [-3.02, 4.32, 27.46], [0.49, 5.16, 27.15], [-3.27, 6.26, 26.04], [-0.38, 0.95, 26.15], [-0.96, 6.95, 26.21], [-1.05, 3.32, 26.42]], "largest_force_eV_per_A": 0.079}, "notes_on_the_results": {"warnings": ["The comparison with measurements had no search of the whole zone, and took every spin–orbit shift from r²SCAN, so it doesn't test how the edges of ZnAs are found here."]}, "run_times": ["structure search with the learned potential PET-MAD and D3 (128 atoms): 325 s on 16 vCPUs (AMD EPYC).", "r²SCAN+rVV10 potentials and edges of a bulk crystal in our DFT code, 2 runs (6 to 16 atoms): 6 to 7 s each on 16 vCPUs (AMD EPYC).", "HSE06 band edges of a bulk crystal in our DFT code, 2 runs (6 to 16 atoms): 13 to 16 s each on 16 vCPUs (AMD EPYC, Intel Xeon).", "r²SCAN+rVV10 relaxation of a slab in our DFT code, 3 runs (56 to 128 atoms): 71 to 2,538 s each on 16 vCPUs (AMD EPYC, Intel Xeon).", "r²SCAN+rVV10 single point of a slab in our DFT code, 3 runs (56 to 128 atoms): 43 to 682 s each on 16 vCPUs (AMD EPYC, Intel Xeon).", "HSE06 band edges of NiF₂, at listed points and over the zone, in our DFT code (6 atoms): 15 s on 16 vCPUs (AMD EPYC).", "HSE06 band edges of ZnAs, at listed points and over the zone, in our DFT code (16 atoms): 15 s on 16 vCPUs (AMD EPYC)."]}